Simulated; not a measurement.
{"formula": "BaAsSe2F", "space_group": "P-1", "property": "effective masses", "method": {"name": "r²SCAN+rVV10 without spin–orbit coupling or phonons, as the bare bands' conductivity masses, averaged over each edge's carriers at 300 K", "program": "The DFT code and BoltzTraP2 26.3.1", "known_error": "We have no test on bands as narrow as its holes', whose masses depend strongly on the functional, and whose real carriers often hop as small polarons, while in our tests the electrons' masses of 12 semiconductors were 8% off HSE06's."}, "notes": ["A carrier's mass is the harmonic mean over directions.", "The distance to the next band is the least at one k-point, among the states within 0.1 eV of the edge.", "Coordinates of k are in the reciprocal axes of the conventional cell.", "The remaining notes are on the crystal's structure and ground state.", "The gap in r²SCAN+rVV10 is typically 20 to 30% too narrow, by our tests."], "caution": "Some of these results are doubtful; see the notes after them.", "structure": {"cell": {"a": 6.133, "b": 6.32, "c": 13.485, "alpha": 85.13, "beta": 85.75, "gamma": 89.53}, "sites": [["Ba", "2i", 0.2286, 0.4753, 0.1121], ["Ba", "2i", 0.2719, 0.014, 0.8901], ["As", "2i", 0.2574, 0.6389, 0.6267], ["As", "2i", 0.2501, 0.9799, 0.3727], ["Se", "2i", 0.1415, 0.3481, 0.392], ["Se", "2i", 0.2118, 0.9585, 0.202], ["Se", "2i", 0.285, 0.5291, 0.7957], ["Se", "2i", 0.3445, 1.0137, 0.6264], ["F", "2i", -0.0002, 0.751, 0.0026], ["F", "2i", 0.4993, 0.2557, 0.9967]], "relaxed_in": "r²SCAN+rVV10", "starting_structure": "a guess, made by putting other elements into another crystal's structure, and relaxing or resizing it with learned potentials"}, "values": {"electron_mass_mₑ": 0.88, "electron_masses_by_direction_mₑ": {"at 8° from a": 0.37, "at 8° from b": 1.4, "normal to the ab plane": 50}, "electron_mass_within_layers_mₑ": 0.59, "electron_density_of_states_mass_mₑ": 2.3, "effective_density_of_conduction_states_at_300_K_per_cm3": 9e+19, "conduction_bottom_at": "near k = (0.4, 0.44, 0.04)", "distance_to_the_next_conduction_band_eV": 0.03, "hole_mass_mₑ": 3.5, "hole_masses_by_direction_mₑ": {"at 3° from [1−10]": 1.8, "at 5° from [110]": 3.7, "normal to the ab plane": 28}, "hole_mass_within_layers_mₑ": 2.4, "hole_density_of_states_mass_mₑ": 5.0, "effective_density_of_valence_states_at_300_K_per_cm3": 2.8e+20, "valence_top_at": "near k = (0.13, −0.17, 0.42)", "distance_to_the_next_valence_band_eV": 0.02}, "ground_state": {"method": "r²SCAN+rVV10", "program": "dft", "energy_above_hull_meV_per_atom": 0, "magnetic_order": "none"}, "notes_on_the_results": {"notes": ["A check of the slopes at some points suggests that the interpolation makes the holes about 10% too heavy."]}, "run_times": {"this_property": ["r²SCAN+rVV10 single point with band energies, 6 runs (20 atoms, 24 k-points): from 13 s (bands at 2 k-points) to 62 s (bands at 320 k-points) on 16 vCPUs (AMD EPYC), summing to 3.8 min.", "BoltzTraP2, band interpolation and Boltzmann transport (20 atoms, 8 bands, 596 irreducible k-points): 6 s on 4 vCPUs (AMD EPYC).", "Together these used 61 vCPU-minutes."]}}